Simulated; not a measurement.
{"formula": "La3Ge6N11", "space_group": "P4bm", "property": "pair of antisites", "of": {"defect": "Ge and La on each other's sites", "ends_as": "another defect, in which an exchanged atom lies far from the site that it was given", "charge": 0}, "method": {"name": "r²SCAN supercell, relaxed in a fixed cell", "program": "dft", "known_error": "It wasn't checked against measurement; in our tests larger cells changed it by up to 0.52 eV, and may change it by more where the two atoms aren't neighbours or leave their sites."}, "notes": ["Two nearby atoms of unlike elements, from among Ge and La, were exchanged in a supercell of 80 atoms that repeats every 10.2 Å, and all atoms were relaxed in the fixed cell.", "Only the neutral defect was calculated, though in a crystal with a gap a charged one may cost less.", "An element's sites are numbered in the order in which the structure lists them.", "The remaining notes are on the crystal's structure and ground state.", "The gap in r²SCAN is typically 20 to 30% too narrow, by our tests."], "caution": "Some of these results are doubtful; see the notes after them.", "values": {"energy_to_exchange_two_nearby_atoms_eV": 6.21}, "structure": {"cell": {"a": 10.536, "c": 5.115}, "sites": [["La", "2a", 0, 0, 0], ["La", "4c", 0.1797, 0.6797, 0.0108], ["Ge", "4c", 0.3811, 0.8811, 0.063], ["Ge", "8d", 0.079, 0.2084, 0.547], ["N", "2b", 0.5, 0, 0.1143], ["N", "4c", 0.3487, 0.8487, 0.7108], ["N", "8d", 0.0788, 0.2214, 0.1877], ["N", "8d", 0.0804, 0.8177, 0.678]], "relaxed_in": "r²SCAN", "starting_structure": "a guess, made by putting other elements into another crystal's structure, and relaxing or resizing it with learned potentials"}, "ground_state": {"method": "r²SCAN", "program": "dft", "energy_above_hull_meV_per_atom": 0, "magnetic_order": "none"}, "notes_on_the_results": {"notes": ["The cheapest pair is Ge1–La2 (3.22 Å), whose exchange takes 6.21 eV.", "The exchanged Ge ends 0.9 Å from the site that it was given, so the energy is that of what the swap turns into, and not of a plain pair of antisites. The distances that shorten by 0.4 Å or more, to under 3.6 Å, are 2 Ge–N from 2.47 to 1.96 Å, 1 La–N from 3.35 to 2.93 Å, 1 Ge–N from 2.95 to 2.11 Å, 2 Ge–Ge from 3.49 to 2.92 Å, 1 Ge–Ge from 3.80 to 3.38 Å, 1 Ge–N from 3.88 to 3.10 Å and 4 more, which may include new bonds. In all, 1 Ge, 1 La and 2 N move by 0.6 to 0.9 Å.", "The crystal's gap in r²SCAN is 3.44 eV, and the swap leaves 2.0 empty states in it, about 0.7 eV above the valence band. Further empty levels lie down to about 0.2 eV under the conduction band, and its filled levels lie up to about 0.2 eV above the valence band.", "A learned potential (PET-OMat) gave DFT its first guesses, and found no other low minimum by pushing the atoms around this pair, leaving aside any in which it goes back. Also relaxed: Ge2–La2 (3.80 Å), 0.53 eV higher. Further pairs were relaxed only with that potential, which puts Ge2–La2 (3.75 Å), Ge2–La2 (3.49 Å), Ge1–La2 (3.01 Å) and 3 more higher, though it can misrank them."]}, "run_times": {"this_property": ["The learned potential PET-OMat, relaxations of a supercell with an antisite pair (80 atoms, 8 defect positions): 2.0 min on 16 vCPUs (AMD EPYC).", "r²SCAN relaxation in a fixed cell, 4 runs (80 atoms, 4 k-points): from 37 s (6 steps) to 91 s (spin-polarised, 8 steps) on 16 vCPUs (Intel Xeon), summing to 3.9 min.", "r²SCAN single point, 5 runs (80 atoms, spin-polarised): from 29 s (4 k-points) to 3.0 min (3×3×3 k-mesh) on 16 vCPUs, summing to 5.4 min.", "r²SCAN single point, 2 runs (40 atoms): 12 s (8 k-points) and 36 s (54 k-points) on 4 vCPUs (AMD EPYC).", "Together these used 3.1 vCPU-hours.", "Its runs, timed or not, include those on the perfect crystal."]}}